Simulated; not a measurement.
{"subject": "Diffusion of N as an interstitial along the (131) twin boundary of TiSi2 (C54)", "series": ["Interstitials diffusing along the (131) twin boundary of TiSi2 (C54), in which the moving element changes", "Diffusion of N as an interstitial along grain boundaries of TiSi2 (C54), in which the boundary changes"], "method": "Plane-wave PAW r²SCAN, at a cutoff of 510 eV, with no spin–orbit coupling, zero-point energy, tunnelling or entropy. The periodic cell has 144 sites and one defect, 8.3 Å from its images. Its size is fixed, as are the atoms at its second boundary, 13.7 Å away. The perfect crystal's cell has 96 sites, and meshes that are about as dense. A learned potential proposed the defect's forms and the hops between them, some of several atoms at once, within about 4.5 Å of the boundary. An optimiser of ours then relaxed on r²SCAN's forces the forms that might be lowest, and the forms and saddles of the lowest routes, aiming at 0.03 eV/Å, on 5 k-points and with a Gaussian smearing of 0.25 eV. Those runs had no spin. For some lesser hop it found only a path that stays under the route's top, and no saddle. Hops in which atoms pass from site to site in a ring round the cell, or that take an antisite about half its width from the rest of the defect, were left out. Each relaxed hop was traced from end to end, in steps that move no atom by more than about 1 Å, so a short one may have no points but its ends and its top. No frequencies were calculated. Each energy is a single point on 27 k-points, with a search for lower electronic states, extrapolated from a smearing of 0.15 eV. There the program solves a few k-points and interpolates to the rest, and the search's trials take a coarser mesh. The other methods are such single points on r²SCAN's deciding structures, on 27 k-points, scaled to their own volume of TiSi2: PBEsol (480 eV, lengths × 0.996) and RPBE (480 eV, lengths × 1.0114). Lengths, charges and moments are r²SCAN's. A route is a chain of hops that carries N on without end, at least partly along the named direction, and its migration barrier is its highest point over that defect's lowest form. Each migration barrier counts from the lowest state in its own cell, so where the boundary binds the mover it can have a higher one than the crystal and still carry more.", "known_errors": "In random cases without a gap, a second search, twice as hard and on another potential, changed the easiest direction's value by 0.03 eV on average (2% of the mean value), and by over 0.1 eV in 4 of 32, and the other direction's by 0.02 eV on average (1% of the mean value), and by over 0.1 eV in 3 of 32. In tests, mostly of metals' grain boundaries, a new search in a cell of about twice the area changed the easiest direction's value by 0.15 eV on average (8% of the mean value), and by over 0.1 eV in 7 of 12, and the other direction's by 0.13 eV on average (6% of the mean value), and by over 0.1 eV in 3 of 11. One ordered boundary or interface at 0 K isn't a real one, which is more disordered and has many routes.", "lab_check": "Too few measurements could be compared to pass or fail our migration barriers in conducting compounds. The mean error of r²SCAN was 1.56 eV for 3 loosely measured activation energies of guests in films of TiN (205% of their size, with all of ours too high). Such measurements disagree widely, and a film may have open gaps between its grains.", "clean_boundary": {"method": "r²SCAN", "crystal": "C54", "disorientation_deg": 66.71, "energy_J_m2": 0.543, "excess_volume_A": -0.03, "work_of_separation_J_m2": 3.09, "roomiest_hole_radius_A": 1.89, "roomiest_hole_radius_in_the_bulk_A": 1.74, "repeat_in_coincidence_cells": 1, "found_by": "A search of 1,175 trials on interatomic potentials, ranked by the learned PET-MAD, varied the grains' slide, the boundary's number of atoms and its repeat, at the crystal's composition. r²SCAN relaxed the lowest candidates, and this is the lowest of those that ended soundly, or the simplest that ties with it."}, "in_the_perfect_crystal": [{"defect": "N as an interstitial", "searched": {"PET-MAD": {"starts": 41, "forms": 6, "paths": 241}, "r²SCAN": {"forms": 4, "paths": 4, "further_tops_looked_at": 47}}, "forms": [{"form": "A", "N": {"neighbours_A": {"Si": [1.74, 1.74], "Ti": [1.88]}, "next_atom_beyond_those_A": 2.3, "Voronoi_volume_A3": 9.1, "Bader_charge_e": -2.22}, "over_the_lowest_form_eV": {"r²SCAN": 0.0}}, {"form": "B", "N": {"neighbours_A": {"Si": [1.81, 1.84, 1.91], "Ti": [1.89]}, "next_atom_beyond_those_A": 2.32, "Voronoi_volume_A3": 8.7, "Bader_charge_e": -2.31}, "over_the_lowest_form_eV": {"r²SCAN": 0.62}}, {"form": "C", "N": {"neighbours_A": {"Si": [1.76, 1.84], "Ti": [1.87, 2.02]}, "next_atom_beyond_those_A": 2.55, "Voronoi_volume_A3": 9.0, "Bader_charge_e": -2.11}, "over_the_lowest_form_eV": {"r²SCAN": 0.73}}], "main_hops": [{"hop": 1, "between_forms": ["B", "C"], "atoms_that_move_A": [["N", 0.44]], "N_at_the_top": {"neighbours_A": {"Si": [1.76, 1.84], "Ti": [1.87, 2.02]}, "next_atom_beyond_those_A": 2.55, "Voronoi_volume_A3": 9.0, "Bader_charge_e": -2.11}, "top": "Its higher end, as no barrier was found between the two.", "top_over_its_two_ends_eV": {"r²SCAN": [0.11, 0.0]}, "top_over_the_lowest_form_eV": {"r²SCAN": 0.73}}, {"hop": 2, "between_forms": ["B", "B"], "atoms_that_move_A": [["N", 2.49]], "N_at_the_top": {"neighbours_A": {"Si": [1.69, 1.71]}, "next_atom_beyond_those_A": 2.15, "Voronoi_volume_A3": 9.5, "Bader_charge_e": -2.22}, "top_over_its_two_ends_eV": {"r²SCAN": [0.28, 0.28]}, "top_over_the_lowest_form_eV": {"r²SCAN": 0.91}}, {"hop": 3, "between_forms": ["B", "C"], "atoms_that_move_A": [["N", 1.72]], "N_at_the_top": {"neighbours_A": {"Si": [1.71, 1.96], "Ti": [1.84]}, "next_atom_beyond_those_A": 2.33, "Voronoi_volume_A3": 9.3, "Bader_charge_e": -2.02}, "top_over_its_two_ends_eV": {"r²SCAN": [0.31, 0.2]}, "top_over_the_lowest_form_eV": {"r²SCAN": 0.93}}], "lowest_route_in_any_direction": {"hops_in_a_repeat": 6, "repeat_A": 5.92, "highest_hop": 3, "migration_barrier_eV": {"r²SCAN": 0.93, "PBEsol": 0.81, "RPBE": 0.82}}}], "at_the_boundary": [{"defect": "N as an interstitial", "searched": {"PET-MAD": {"starts": 224, "forms": 97, "paths": 712}, "r²SCAN": {"forms": 11, "paths": 9, "further_tops_looked_at": 22}}, "forms": [{"form": "A", "N": {"height_A": 0.28, "neighbours_A": {"Si": [1.81, 1.84, 1.92], "Ti": [2.04, 2.08]}, "next_atom_beyond_those_A": 2.88, "Voronoi_volume_A3": 8.6, "Bader_charge_e": -2.32}, "over_the_lowest_form_eV": {"r²SCAN": 0.0}}, {"form": "B", "N": {"height_A": 0.47, "neighbours_A": {"Si": [1.83, 1.9, 2.02], "Ti": [2.01, 2.04]}, "next_atom_beyond_those_A": 2.43, "Voronoi_volume_A3": 8.6, "Bader_charge_e": -2.29}, "over_the_lowest_form_eV": {"r²SCAN": 0.29}}, {"form": "C", "N": {"height_A": 0.92, "neighbours_A": {"Si": [1.76, 1.79, 1.81], "Ti": [2.0]}, "next_atom_beyond_those_A": 2.92, "Voronoi_volume_A3": 9.6, "Bader_charge_e": -2.37}, "over_the_lowest_form_eV": {"r²SCAN": 1.04}}, {"form": "D", "N": {"height_A": 0.29, "neighbours_A": {"Si": [1.77, 1.77, 1.79], "Ti": [2.08]}, "next_atom_beyond_those_A": 2.81, "Voronoi_volume_A3": 9.2, "Bader_charge_e": -2.41}, "over_the_lowest_form_eV": {"r²SCAN": 1.12}}, {"form": "E", "N": {"height_A": 0.5, "neighbours_A": {"Si": [1.74, 1.75], "Ti": [1.95]}, "next_atom_beyond_those_A": 2.24, "Voronoi_volume_A3": 9.5, "Bader_charge_e": -2.22}, "over_the_lowest_form_eV": {"r²SCAN": 1.21}}, {"form": "F", "N": {"height_A": 0.45, "neighbours_A": {"Si": [1.79, 1.87, 1.92]}, "next_atom_beyond_those_A": 2.27, "Voronoi_volume_A3": 9.1, "Bader_charge_e": -2.32}, "over_the_lowest_form_eV": {"r²SCAN": 1.26}}, {"form": "G", "N": {"height_A": 0.04, "neighbours_A": {"Si": [1.83, 1.91, 1.97], "Ti": [1.91, 2.27]}, "next_atom_beyond_those_A": 2.63, "Voronoi_volume_A3": 8.9, "Bader_charge_e": -2.2}, "over_the_lowest_form_eV": {"r²SCAN": 1.41}}, {"form": "H", "N": {"height_A": 0.12, "neighbours_A": {"Si": [1.76, 1.78, 1.8], "Ti": [1.94]}, "next_atom_beyond_those_A": 2.78, "Voronoi_volume_A3": 9.0, "Bader_charge_e": -2.38}, "over_the_lowest_form_eV": {"r²SCAN": 1.51}}, {"form": "I", "N": {"height_A": 0.72, "neighbours_A": {"Si": [1.85, 2.0, 2.06], "Ti": [1.91, 1.94]}, "next_atom_beyond_those_A": 2.82, "Voronoi_volume_A3": 8.8, "Bader_charge_e": -2.1}, "over_the_lowest_form_eV": {"r²SCAN": 1.94}}], "main_hops": [{"hop": 1, "between_forms": ["B", "E"], "atoms_that_move_A": [["N", 1.18]], "N_at_the_top": {"height_A": 0.17, "neighbours_A": {"Si": [1.74, 1.78], "Ti": [1.95, 2.26]}, "next_atom_beyond_those_A": 2.62, "Voronoi_volume_A3": 9.6, "Bader_charge_e": -2.19}, "top_over_its_two_ends_eV": {"r²SCAN": [1.02, 0.1]}, "top_over_the_lowest_form_eV": {"r²SCAN": 1.3}}, {"hop": 2, "between_forms": ["F", "E"], "atoms_that_move_A": [["N", 1.12]], "N_at_the_top": {"height_A": 0.51, "neighbours_A": {"Si": [1.8, 1.82, 1.88]}, "next_atom_beyond_those_A": 2.21, "Voronoi_volume_A3": 9.4, "Bader_charge_e": -2.33}, "top_over_its_two_ends_eV": {"r²SCAN": [0.11, 0.17]}, "top_over_the_lowest_form_eV": {"r²SCAN": 1.38}}, {"hop": 3, "between_forms": ["D", "C"], "atoms_that_move_A": [["N", 1.09]], "N_at_the_top": {"height_A": 0.59, "neighbours_A": {"Si": [1.74, 1.79, 2.2, 2.26], "Ti": [1.95]}, "next_atom_beyond_those_A": 2.99, "Voronoi_volume_A3": 9.4, "Bader_charge_e": -2.26}, "top_over_its_two_ends_eV": {"r²SCAN": [0.43, 0.51]}, "top_over_the_lowest_form_eV": {"r²SCAN": 1.55}}, {"hop": 4, "between_forms": ["A", "H"], "atoms_that_move_A": [["N", 1.52]], "N_at_the_top": {"height_A": 0.09, "neighbours_A": {"Si": [1.77, 1.78, 2.0], "Ti": [1.94]}, "next_atom_beyond_those_A": 2.62, "Voronoi_volume_A3": 9.1, "Bader_charge_e": -2.28}, "top_over_its_two_ends_eV": {"r²SCAN": [1.6, 0.09]}, "top_over_the_lowest_form_eV": {"r²SCAN": 1.6}}, {"hop": 5, "between_forms": ["B", "H"], "atoms_that_move_A": [["N", 1.71]], "N_at_the_top": {"height_A": 0.17, "neighbours_A": {"Si": [1.74, 1.77, 2.11], "Ti": [1.94]}, "next_atom_beyond_those_A": 2.46, "Voronoi_volume_A3": 9.2, "Bader_charge_e": -2.27}, "top_over_its_two_ends_eV": {"r²SCAN": [1.44, 0.22]}, "top_over_the_lowest_form_eV": {"r²SCAN": 1.73}}, {"hop": 6, "between_forms": ["G", "C"], "atoms_that_move_A": [["N", 1.59]], "N_at_the_top": {"height_A": 0.43, "neighbours_A": {"Si": [1.78, 1.79]}, "next_atom_beyond_those_A": 1.99, "Voronoi_volume_A3": 9.0, "Bader_charge_e": -2.21}, "top_over_its_two_ends_eV": {"r²SCAN": [0.34, 0.72]}, "top_over_the_lowest_form_eV": {"r²SCAN": 1.76}}, {"hop": 7, "between_forms": ["A", "D"], "atoms_that_move_A": [["N", 1.69]], "N_at_the_top": {"height_A": 0.41, "neighbours_A": {"Si": [1.78, 1.87, 2.21, 2.28], "Ti": [2.01]}, "next_atom_beyond_those_A": 2.7, "Voronoi_volume_A3": 9.4, "Bader_charge_e": -2.12}, "top_over_its_two_ends_eV": {"r²SCAN": [1.77, 0.65]}, "top_over_the_lowest_form_eV": {"r²SCAN": 1.77}}, {"hop": 8, "between_forms": ["G", "I"], "atoms_that_move_A": [["N", 2.41]], "N_at_the_top": {"height_A": 0.04, "neighbours_A": {"Si": [1.77, 1.94, 2.1], "Ti": [2.01, 2.25]}, "next_atom_beyond_those_A": 2.54, "Voronoi_volume_A3": 8.8, "Bader_charge_e": -2.17}, "top_over_its_two_ends_eV": {"r²SCAN": [0.62, 0.09]}, "top_over_the_lowest_form_eV": {"r²SCAN": 2.03}}], "lowest_route_along_[10-1]": {"hops_in_a_repeat": 5, "repeat_A": {"[10-1]": 4.88, "normal to [10-1]": 0.0}, "highest_hop": 5, "migration_barrier_eV": {"r²SCAN": 1.73, "PBEsol": 1.67, "RPBE": 1.56}}, "lowest_route_along_the_normal_to_[10-1]": {"hops_in_a_repeat": 7, "repeat_A": {"[10-1]": 1.38, "normal to [10-1]": 7.48}, "highest_hop": 8, "migration_barrier_eV": {"r²SCAN": 2.03, "PBEsol": 1.82, "RPBE": 1.83}}}], "result": {"in the perfect crystal": {"migration_barrier_eV": {"r²SCAN": 0.93, "PBEsol": 0.81, "RPBE": 0.82}}, "along [10-1]": {"migration_barrier_eV": {"r²SCAN": 1.73, "PBEsol": 1.67, "RPBE": 1.56}}, "along the normal to [10-1]": {"migration_barrier_eV": {"r²SCAN": 2.03, "PBEsol": 1.82, "RPBE": 1.83}}, "segregation_energy_eV_negative_if_bound": {"r²SCAN": -1.0, "PBEsol": -1.1, "RPBE": -0.97}, "easiest_top_over_the_lowest_state_in_the_perfect_crystal_eV": {"r²SCAN": 0.72, "PBEsol": 0.57, "RPBE": 0.59}, "easiest_direction_less_the_perfect_crystal_eV": {"r²SCAN": 0.8, "PBEsol": 0.86, "RPBE": 0.74}, "agreement": "The methods agree on the sign. In r²SCAN, PBEsol and RPBE the migration barrier is higher along the boundary. They span 0.12 eV, or 14% of the largest.", "with_the_segregation_energy_counted": {"about": "That difference plus the segregation energy is the change in the activation energy of the flux that this defect carries, while it's dilute and in equilibrium with the perfect crystal. A strongly bound one soon fills its sites, and then gains less. Another defect may carry more.", "easiest_direction_less_the_perfect_crystal_eV": {"r²SCAN": -0.21, "PBEsol": -0.24, "RPBE": -0.23}, "agreement": "The methods agree on the sign. In r²SCAN, PBEsol and RPBE that flux has a lower activation energy along the boundary. They span 0.03 eV, or 12% of the largest."}, "log10_rates": {"about": "The common logarithm of (kT/h) exp(−E/kT), per second, with that migration barrier as E. The prefactor is assumed, and entropies and correlation are left out, so it may be off by a few powers of ten. It's for a defect that is already there.", "at_100_C": {"easiest direction": {"r²SCAN": -10.5, "PBEsol": -9.7, "RPBE": -8.2, "spread": 2.3}, "perfect crystal": {"r²SCAN": 0.3, "PBEsol": 2.0, "RPBE": 1.8, "spread": 1.7}}, "at_400_C": {"easiest direction": {"r²SCAN": 0.2, "PBEsol": 0.6, "RPBE": 1.5, "spread": 1.3}, "perfect crystal": {"r²SCAN": 6.2, "PBEsol": 7.1, "RPBE": 7.0, "spread": 0.9}}}}, "structures": {"of": "N as an interstitial, at the boundary, relaxed in r²SCAN", "cell_A": [[6.2638, 7.4844, 0.0], [-3.5063, 7.4844, 0.0], [0.0, 0.0, 27.4326]], "boundary_at_z_A": 13.72, "symbols": "Si Ti Si Si Ti Si Si Ti Si Si Si Ti Si Ti Si Si Ti Si Si Ti Si Si Si Ti Ti Si Si Si Ti Si Si Ti Si Si Ti Si Si Ti Si Si Ti Si Ti Si Si Si Si Ti Si Ti Si Si Si Ti Si Ti Si Si Ti Si Ti Si Si Si Ti Si Si Ti Si Si Ti Si Si Ti Si Si Ti Si Ti Si Si Si Si Ti Ti Si Si Si Ti Si Si Ti Si Si Ti Si Si Ti Si Si Ti Si Ti Si Si Si Si Ti Si Ti Si Si Si Ti Si Ti Si Si Ti Si Ti Si Si Si Ti Si Si Ti Si Si Ti Si Si Ti Si Si Ti Si Ti Si Si Si Si Ti N", "lowest_form_A": [[5.22, 5.35, 0.4], [1.4, 2.96, 0.41], [2.6, 0.58, 0.45], [0.2, 0.77, 0.92], [2.74, 5.87, 0.96], [3.83, 3.39, 1.12], [1.33, 4.38, 25.55], [4.99, 6.91, 25.63], [2.51, 1.89, 25.68], [2.54, 6.44, 25.9], [4.92, 1.69, 26.01], [3.79, 4.06, 26.09], [6.6, 12.84, 0.4], [2.78, 10.45, 0.41], [3.98, 8.06, 0.45], [1.58, 8.26, 0.92], [4.12, 13.36, 0.96], [5.21, 10.88, 1.12], [2.71, 11.86, 25.55], [6.37, 14.4, 25.63], [3.89, 9.37, 25.68], [3.92, 13.92, 25.9], [6.3, 9.17, 26.01], [5.17, 11.55, 26.09], [5.13, 6.97, 2.62], [2.58, 1.95, 2.66], [1.44, 4.5, 2.73], [3.88, 4.83, 3.22], [5.03, 2.38, 3.22], [2.68, 7.37, 3.29], [1.41, 6.0, 4.95], [2.59, 3.52, 4.98], [3.76, 1.04, 5.0], [1.32, 1.37, 5.5], [3.85, 6.39, 5.52], [5.03, 3.9, 5.55], [3.75, 2.5, 7.2], [0.05, 0.03, 7.25], [2.59, 5.05, 7.28], [5.03, 5.39, 7.78], [1.31, 2.91, 7.82], [2.49, 0.43, 7.85], [3.75, 4.04, 9.51], [2.59, 6.53, 9.51], [4.89, 1.55, 9.53], [2.46, 1.92, 10.05], [1.32, 4.44, 10.09], [5.03, 6.9, 10.14], [4.92, 3.1, 11.82], [1.25, 0.55, 11.84], [3.74, 5.59, 11.94], [3.71, 1.05, 12.23], [1.34, 5.82, 12.31], [2.46, 3.42, 12.39], [1.06, 2.1, 14.17], [4.88, 4.57, 14.12], [3.59, 6.89, 14.19], [6.13, 6.75, 14.56], [3.52, 1.61, 14.74], [2.47, 4.12, 14.87], [1.16, 0.49, 16.42], [3.7, 5.54, 16.41], [4.83, 2.99, 16.46], [2.4, 2.65, 16.96], [1.25, 5.09, 16.98], [3.6, 0.1, 17.04], [4.86, 1.5, 18.7], [3.68, 3.97, 18.72], [2.5, 6.45, 18.74], [4.95, 6.11, 19.24], [2.41, 1.1, 19.26], [1.24, 3.57, 19.3], [2.51, 4.99, 20.94], [6.22, 7.46, 21.0], [3.68, 2.44, 21.02], [1.24, 2.1, 21.53], [4.95, 4.59, 21.56], [3.78, 7.06, 21.59], [2.51, 3.46, 23.25], [3.66, 0.98, 23.26], [1.35, 5.94, 23.28], [3.81, 5.58, 23.78], [4.94, 3.07, 23.84], [1.23, 0.6, 23.87], [6.51, 14.46, 2.62], [3.96, 9.43, 2.66], [2.82, 11.99, 2.73], [5.26, 12.32, 3.22], [6.41, 9.86, 3.23], [4.06, 14.85, 3.29], [2.79, 13.48, 4.95], [3.97, 11.0, 4.98], [5.14, 8.52, 5.0], [2.7, 8.86, 5.49], [5.23, 13.87, 5.52], [6.41, 11.39, 5.56], [5.13, 9.99, 7.19], [1.42, 7.52, 7.24], [3.96, 12.53, 7.28], [6.4, 12.88, 7.78], [2.68, 10.38, 7.8], [3.87, 7.9, 7.83], [5.14, 11.52, 9.5], [3.98, 13.99, 9.48], [6.28, 9.04, 9.55], [3.8, 9.4, 9.98], [2.69, 11.89, 10.08], [6.41, 14.38, 10.16], [6.31, 10.69, 11.76], [2.66, 8.07, 11.86], [5.13, 13.11, 12.01], [5.09, 8.65, 12.07], [2.7, 13.19, 12.2], [3.85, 10.9, 12.36], [2.4, 9.6, 14.11], [6.26, 11.98, 14.14], [5.09, 14.38, 14.21], [7.45, 14.17, 14.7], [4.85, 9.1, 14.73], [3.81, 11.58, 14.85], [2.51, 8.0, 16.38], [5.08, 12.99, 16.41], [6.21, 10.44, 16.46], [3.77, 10.15, 16.97], [2.63, 12.59, 16.98], [4.98, 7.59, 17.0], [6.23, 8.97, 18.69], [5.06, 11.45, 18.73], [3.88, 13.92, 18.76], [6.33, 13.59, 19.25], [3.79, 8.59, 19.27], [2.61, 11.06, 19.3], [3.89, 12.47, 20.95], [7.6, 14.94, 21.0], [5.05, 9.93, 21.03], [2.62, 9.59, 21.53], [6.33, 12.07, 21.56], [5.16, 14.55, 21.59], [3.88, 10.94, 23.25], [5.04, 8.46, 23.26], [2.73, 13.43, 23.29], [5.18, 13.07, 23.78], [6.32, 10.55, 23.84], [2.61, 8.08, 23.87], [-0.05, 0.83, 13.44]], "top_of_the_easiest_route_A": [[5.22, 5.35, 0.4], [1.4, 2.96, 0.41], [2.6, 0.58, 0.45], [0.2, 0.77, 0.92], [2.74, 5.87, 0.96], [3.83, 3.39, 1.12], [1.33, 4.38, 25.55], [4.99, 6.91, 25.63], [2.51, 1.89, 25.68], [2.54, 6.44, 25.9], [4.92, 1.69, 26.01], [3.79, 4.06, 26.09], [6.6, 12.84, 0.4], [2.78, 10.45, 0.41], [3.98, 8.06, 0.45], [1.58, 8.26, 0.92], [4.12, 13.36, 0.96], [5.21, 10.88, 1.12], [2.71, 11.86, 25.55], [6.37, 14.4, 25.63], [3.89, 9.37, 25.68], [3.92, 13.92, 25.9], [6.3, 9.17, 26.01], [5.17, 11.55, 26.09], [5.14, 6.97, 2.62], [2.59, 1.94, 2.66], [1.46, 4.5, 2.73], [3.9, 4.83, 3.22], [5.04, 2.37, 3.22], [2.7, 7.36, 3.28], [1.45, 5.99, 4.95], [2.62, 3.51, 4.98], [3.8, 1.03, 5.0], [1.35, 1.37, 5.48], [3.89, 6.38, 5.52], [5.07, 3.9, 5.55], [3.8, 2.49, 7.19], [0.1, 0.02, 7.24], [2.64, 5.03, 7.28], [5.08, 5.38, 7.78], [1.36, 2.89, 7.8], [2.54, 0.42, 7.83], [3.81, 4.02, 9.5], [2.66, 6.5, 9.49], [4.99, 1.54, 9.54], [2.52, 1.9, 10.03], [1.38, 4.41, 10.09], [5.1, 6.9, 10.16], [4.97, 3.14, 11.79], [1.39, 0.53, 11.85], [3.8, 5.59, 11.94], [3.86, 1.06, 12.14], [1.37, 5.8, 12.26], [2.5, 3.42, 12.37], [0.94, 2.12, 14.08], [4.83, 4.49, 14.12], [3.56, 6.94, 14.1], [5.91, 6.73, 14.72], [3.45, 1.67, 14.83], [2.38, 4.08, 14.87], [1.06, 0.51, 16.39], [3.63, 5.56, 16.37], [4.79, 3.02, 16.51], [2.31, 2.68, 17.0], [1.19, 5.12, 16.97], [3.52, 0.1, 17.04], [4.8, 1.5, 18.7], [3.63, 3.98, 18.73], [2.45, 6.46, 18.74], [4.9, 6.13, 19.24], [2.37, 1.1, 19.28], [1.19, 3.59, 19.32], [2.48, 5.0, 20.94], [6.19, 7.46, 21.0], [3.64, 2.45, 21.02], [1.21, 2.11, 21.54], [4.92, 4.59, 21.56], [3.74, 7.07, 21.6], [2.49, 3.46, 23.25], [3.65, 0.98, 23.26], [1.34, 5.95, 23.28], [3.79, 5.59, 23.78], [4.93, 3.07, 23.84], [1.21, 0.6, 23.88], [6.52, 14.45, 2.62], [3.97, 9.43, 2.66], [2.84, 11.98, 2.72], [5.28, 12.31, 3.22], [6.42, 9.86, 3.22], [4.08, 14.85, 3.28], [2.82, 13.47, 4.95], [4.0, 10.99, 4.97], [5.18, 8.51, 4.99], [2.73, 8.85, 5.49], [5.26, 13.86, 5.52], [6.44, 11.38, 5.54], [5.18, 9.98, 7.19], [1.48, 7.51, 7.24], [4.02, 12.52, 7.27], [6.46, 12.86, 7.76], [2.74, 10.38, 7.8], [3.92, 7.9, 7.83], [5.2, 11.51, 9.48], [4.03, 13.99, 9.49], [6.36, 9.02, 9.52], [3.93, 9.4, 10.02], [2.76, 11.91, 10.09], [6.47, 14.36, 10.1], [6.36, 10.57, 11.76], [2.78, 8.05, 11.79], [5.18, 12.95, 11.8], [5.22, 8.53, 12.25], [2.78, 13.28, 12.34], [3.88, 10.87, 12.36], [2.34, 9.51, 14.02], [6.21, 11.96, 14.11], [4.78, 14.1, 14.24], [7.39, 14.14, 14.6], [4.82, 9.1, 14.74], [3.76, 11.51, 14.86], [2.43, 8.0, 16.32], [5.03, 12.99, 16.46], [6.15, 10.47, 16.48], [3.71, 10.14, 16.98], [2.57, 12.62, 16.96], [4.88, 7.61, 17.06], [6.18, 8.98, 18.7], [5.01, 11.45, 18.74], [3.84, 13.94, 18.76], [6.28, 13.6, 19.26], [3.74, 8.6, 19.28], [2.57, 11.08, 19.3], [3.86, 12.48, 20.95], [7.56, 14.95, 21.0], [5.02, 9.93, 21.03], [2.58, 9.59, 21.53], [6.3, 12.08, 21.57], [5.12, 14.55, 21.6], [3.87, 10.94, 23.26], [5.03, 8.46, 23.26], [2.71, 13.43, 23.29], [5.17, 13.08, 23.78], [6.31, 10.56, 23.84], [2.59, 8.09, 23.87], [3.15, 0.26, 13.54]]}, "run_times": ["search for forms and paths on the learned potential PET-MAD (145 atoms): 4,723 s on 16 vCPUs (Intel Xeon).", "r²SCAN relaxations of forms, paths and saddles in the DFT code, 52 runs (97 to 145 atoms): 70 to 9,229 s each on 8 vCPUs (AMD EPYC, Intel Xeon).", "search for forms and paths on the learned potential PET-MAD, 19 runs (97 to 145 atoms): 2 to 1,596 s each on 8 vCPUs (AMD EPYC, Intel Xeon).", "r²SCAN single point, with a search for lower electronic states, in the DFT code, 18 runs (144 to 145 atoms): 35 to 46 s each on one H100.", "PBEsol stresses of the perfect crystal, for its lattice, in the DFT code (6 atoms): 76 s on 16 vCPUs (AMD EPYC).", "PBEsol single point, with a search for lower electronic states, in the DFT code, 4 runs (144 to 145 atoms): 21 to 28 s each on one H100.", "RPBE stresses of the perfect crystal, for its lattice, in the DFT code (6 atoms): 59 s on 16 vCPUs (AMD EPYC).", "RPBE single point, with a search for lower electronic states, in the DFT code, 4 runs (144 to 145 atoms): 23 to 28 s each on one H100.", "r²SCAN single point, with a search for lower electronic states, in the DFT code, 7 runs (96 to 97 atoms): 402 to 1,442 s each on 8 vCPUs (AMD EPYC, Intel Xeon).", "PBEsol single point, with a search for lower electronic states, in the DFT code, 4 runs (96 to 97 atoms): 216 to 330 s each on 8 vCPUs (AMD EPYC, AMD EPYC 9755, Intel Xeon).", "RPBE single point, with a search for lower electronic states, in the DFT code, 4 runs (96 to 97 atoms): 206 to 350 s each on 8 vCPUs (AMD EPYC, Intel Xeon)."]}